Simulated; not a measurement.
{"series": "Fe in conducting nitrides, between the sites", "what_changes": "the host", "about": "These values are gathered from the members' own records, and the series may have further members that aren't given here. A pair of members is compared in the methods that have both. The methods disagree on it if two put it in opposite orders, each by more than any stated margin, and it's otherwise too close to tell if one is within that margin. Signs are counted likewise. A percentage is null where the mean size is within the margin. Agreement between methods doesn't show that they're right.", "quantities": [{"quantity": "the solution energy from the guest's element, in eV", "methods_and_checks": ["Calculated in the DFT code at 0 K, at r²SCAN's structures, which began from a learned potential's search. The other methods are single points. These solution energies haven't been checked against measurements."], "members": [{"member": "TiN", "r²SCAN": 6.98, "PBEsol": 6.37, "RPBE": 6.27, "optB86b-vdW": 6.31}, {"member": "Ti₂AlN", "r²SCAN": 2.18, "PBEsol": 1.91, "RPBE": 1.91, "optB86b-vdW": 1.84}, {"member": "Ti₂N", "r²SCAN": 3.82, "PBEsol": 3.13, "RPBE": 3.3, "optB86b-vdW": 3.01}, {"member": "ordered TiAlN₂", "r²SCAN": 7.4, "PBEsol": 6.59, "RPBE": 6.43, "optB86b-vdW": 6.54}, {"member": "ordered Ti₂CN", "r²SCAN": 6.49, "PBEsol": 5.88, "RPBE": 5.81, "optB86b-vdW": 5.86}, {"member": "V₂N", "r²SCAN": 3.93, "PBEsol": 3.34, "RPBE": 3.35, "optB86b-vdW": 3.23}, {"member": "hexagonal VN", "r²SCAN": 8.03, "PBEsol": 7.5, "RPBE": 7.26, "optB86b-vdW": 7.36}, {"member": "ZrN", "r²SCAN": 6.92, "PBEsol": 6.28, "RPBE": 6.28, "optB86b-vdW": 6.28}, {"member": "Nb₄N₃", "r²SCAN": 3.63, "PBEsol": 2.94, "RPBE": 3.12, "optB86b-vdW": 2.89}, {"member": "hexagonal NbN", "r²SCAN": 6.75, "PBEsol": 6.24, "RPBE": 6.23, "optB86b-vdW": 6.23}, {"member": "orthorhombic MoN", "note": "Its own record lists a doubt.", "r²SCAN": 4.36, "PBEsol": 3.08, "RPBE": 3.45, "optB86b-vdW": 3.27}, {"member": "tetragonal Mo₂N", "note": "Its own record lists a doubt.", "r²SCAN": 3.79, "PBEsol": 3.12, "RPBE": 3.16, "optB86b-vdW": 3.0}, {"member": "HfN", "note": "In its lowest form the guest has taken a host atom's site, and pushed that atom out.", "r²SCAN": 7.53, "PBEsol": 6.97, "RPBE": 6.85, "optB86b-vdW": 6.93}, {"member": "Ta₂N", "r²SCAN": 4.86, "PBEsol": 4.18, "RPBE": 4.31, "optB86b-vdW": 4.06}, {"member": "Ta₄N₅", "r²SCAN": 1.89, "PBEsol": 1.96, "RPBE": 2.21, "optB86b-vdW": 1.94}, {"member": "Ta₅N₆", "note": "Its own record lists a doubt.", "r²SCAN": 2.32, "PBEsol": 2.56, "RPBE": 2.72, "optB86b-vdW": 2.46}, {"member": "ordered Ta₄N₃", "note": "Its own record lists a doubt.", "r²SCAN": 4.14, "PBEsol": 3.38, "RPBE": 3.55, "optB86b-vdW": 3.34}, {"member": "ordered TiTaN₂", "r²SCAN": 5.88, "PBEsol": 5.7, "RPBE": 5.47, "optB86b-vdW": 5.55}, {"member": "ε-TaN", "note": "Its own record lists a doubt.", "r²SCAN": 6.72, "PBEsol": 5.97, "RPBE": 6.06, "optB86b-vdW": 5.88}, {"member": "θ-TaN", "r²SCAN": 7.51, "PBEsol": 6.74, "RPBE": 6.75, "optB86b-vdW": 6.74}, {"member": "NbO-type WN", "r²SCAN": 0.61, "PBEsol": 0.38, "RPBE": 0.77, "optB86b-vdW": 0.39}, {"member": "tetragonal W₂N", "note": "Its own record lists a doubt.", "r²SCAN": 4.64, "PBEsol": 3.69, "RPBE": 3.82, "optB86b-vdW": 3.64}], "agreement": {"margin": 0.05, "PBEsol against r²SCAN": {"on_each_member's_sign": {"agree": 22, "disagree": 0}, "on_each_pair's_order": {"agree": 221, "disagree": 2, "too_close_to_tell": 8}, "mean_difference": -0.567, "mean_absolute_difference_as_percent_of_the_mean_size": 11.9, "mean_absolute_difference_in_changes_between_members_as_percent_of_their_mean_size": 14.4}, "RPBE against r²SCAN": {"on_each_member's_sign": {"agree": 22, "disagree": 0}, "on_each_pair's_order": {"agree": 221, "disagree": 2, "too_close_to_tell": 8}, "mean_difference": -0.514, "mean_absolute_difference_as_percent_of_the_mean_size": 11.8, "mean_absolute_difference_in_changes_between_members_as_percent_of_their_mean_size": 15.1}, "optB86b-vdW against r²SCAN": {"on_each_member's_sign": {"agree": 22, "disagree": 0}, "on_each_pair's_order": {"agree": 222, "disagree": 2, "too_close_to_tell": 7}, "mean_difference": -0.62, "mean_absolute_difference_as_percent_of_the_mean_size": 12.7, "mean_absolute_difference_in_changes_between_members_as_percent_of_their_mean_size": 13.6}}}, {"quantity": "the migration barrier as an interstitial, along the easiest direction, in eV", "methods_and_checks": ["Calculated in the DFT code at 0 K, at r²SCAN's structures, which began from a learned potential's search. The other methods are single points. Interstitials' barriers in compounds haven't been checked against measurements."], "members": [{"member": "TiN", "r²SCAN": 0.79, "PBEsol": 0.75, "RPBE": 0.69, "optB86b-vdW": 0.72}, {"member": "Ti₂AlN", "r²SCAN": 0.3, "PBEsol": 0.4, "RPBE": 0.31, "optB86b-vdW": 0.37}, {"member": "Ti₂N", "r²SCAN": 0.31, "PBEsol": 0.33, "RPBE": 0.31, "optB86b-vdW": 0.31}, {"member": "ordered TiAlN₂", "r²SCAN": 0.92, "PBEsol": 0.89, "RPBE": 0.89, "optB86b-vdW": 0.89}, {"member": "ordered Ti₂CN", "r²SCAN": 0.4, "PBEsol": 0.25, "RPBE": 0.3, "optB86b-vdW": 0.28}, {"member": "V₂N", "r²SCAN": 1.64, "PBEsol": 1.62, "RPBE": 1.67, "optB86b-vdW": 1.57}, {"member": "hexagonal VN", "r²SCAN": 2.14, "PBEsol": 2.21, "RPBE": 2.04, "optB86b-vdW": 2.1}, {"member": "ZrN", "r²SCAN": 0.11, "PBEsol": 0.21, "RPBE": 0.14, "optB86b-vdW": 0.16}, {"member": "Nb₄N₃", "r²SCAN": 2.89, "PBEsol": 3.14, "RPBE": 2.78, "optB86b-vdW": 3.09}, {"member": "hexagonal NbN", "r²SCAN": 3.19, "PBEsol": 3.06, "RPBE": 2.86, "optB86b-vdW": 3.0}, {"member": "orthorhombic MoN", "note": "Its own record lists a doubt.", "r²SCAN": 3.59, "PBEsol": 4.17, "RPBE": 3.56, "optB86b-vdW": 3.85}, {"member": "tetragonal Mo₂N", "note": "Its own record lists a doubt.", "r²SCAN": 1.02, "PBEsol": 1.23, "RPBE": 1.08, "optB86b-vdW": 1.21}, {"member": "HfN", "note": "In its lowest form the guest has taken a host atom's site, and pushed that atom out.", "r²SCAN": 0.21, "PBEsol": 0.32, "RPBE": 0.2, "optB86b-vdW": 0.22}, {"member": "Ta₂N", "r²SCAN": 1.45, "PBEsol": 1.59, "RPBE": 1.5, "optB86b-vdW": 1.55}, {"member": "Ta₄N₅", "note": "Its own record lists a doubt.", "r²SCAN": 4.74, "PBEsol": 4.69, "RPBE": 4.25, "optB86b-vdW": 4.57}, {"member": "Ta₅N₆", "note": "Its own record lists a doubt.", "r²SCAN": 3.78, "PBEsol": 3.59, "RPBE": 3.24, "optB86b-vdW": 3.48}, {"member": "ordered Ta₄N₃", "note": "Its own record lists a doubt.", "r²SCAN": 3.11, "PBEsol": 3.47, "RPBE": 3.04, "optB86b-vdW": 3.35}, {"member": "ordered TiTaN₂", "r²SCAN": 0.71, "PBEsol": 0.64, "RPBE": 0.63, "optB86b-vdW": 0.63}, {"member": "ε-TaN", "note": "Its own record lists a doubt.", "r²SCAN": 1.61, "PBEsol": 1.51, "RPBE": 1.38, "optB86b-vdW": 1.58}, {"member": "θ-TaN", "note": "Its own record lists a doubt.", "r²SCAN": 3.92, "PBEsol": 4.04, "RPBE": 3.57, "optB86b-vdW": 3.88}, {"member": "NbO-type WN", "note": "Its own record lists a doubt.", "r²SCAN": 6.93, "PBEsol": 6.72, "RPBE": 6.31, "optB86b-vdW": 6.61}, {"member": "tetragonal W₂N", "note": "Its own record lists a doubt.", "r²SCAN": 1.48, "PBEsol": 1.66, "RPBE": 1.47, "optB86b-vdW": 1.64}], "agreement": {"margin": 0.05, "PBEsol against r²SCAN": {"on_each_member's_sign": {"agree": 22, "disagree": 0}, "on_each_pair's_order": {"agree": 215, "disagree": 9, "too_close_to_tell": 7}, "mean_difference": 0.0568, "mean_absolute_difference_as_percent_of_the_mean_size": 7.1, "mean_absolute_difference_in_changes_between_members_as_percent_of_their_mean_size": 10.7}, "RPBE against r²SCAN": {"on_each_member's_sign": {"agree": 22, "disagree": 0}, "on_each_pair's_order": {"agree": 221, "disagree": 4, "too_close_to_tell": 6}, "mean_difference": -0.137, "mean_absolute_difference_as_percent_of_the_mean_size": 7.5, "mean_absolute_difference_in_changes_between_members_as_percent_of_their_mean_size": 10.8}, "optB86b-vdW against r²SCAN": {"on_each_member's_sign": {"agree": 22, "disagree": 0}, "on_each_pair's_order": {"agree": 218, "disagree": 6, "too_close_to_tell": 7}, "mean_difference": -0.00818, "mean_absolute_difference_as_percent_of_the_mean_size": 6.1, "mean_absolute_difference_in_changes_between_members_as_percent_of_their_mean_size": 9.4}}}]}